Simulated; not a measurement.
{"material": "Ia-3d Gd₃Ga₅O₁₂(110) on Pm-3m BaZrO₃(110)", "family": "junctions of semiconductors and insulators", "design": {"substrate": "BaZrO3", "film": "Gd3Ga5O12", "fit": 1}, "method": "One abrupt interface between two stoichiometric slabs in vacuum, at 0 K, with the film strained to the substrate. Indices are on the axes of each space group's standard setting. Each crystal was relaxed beforehand in r²SCAN+rVV10 in VASP. The learned potential PET-MAD ranked its faces and endings, and with D3 chose the arrangement, and but for magnetic metals and some other magnets set the film's thinning and inner displacements and each slab's far face, which DFT holds as they are. r²SCAN+rVV10 in our DFT code (PAW, 480 eV, dipole correction) relaxed up to 6 Å on each side of the interface, and the same atoms of each slab alone, for up to three pairs of endings. The values are those of the pair with the highest work of separation less the cost of its two cuts, which is the potential's less what the bare slabs gain in DFT. Band edges are those of the unstrained bulk crystals in HSE06, plus any spin–orbit shift from r²SCAN in VASP, lined up by the atoms' potentials in each slab's middle, and followed to the interface along any field there.", "check_against_measurements": {"summary": "The valence offsets were compared with published measurements on 103 pairs, whatever face was measured, and the conduction offsets on 40, many of them derived from measured gaps. They were 0.91 and 0.93 eV off (root mean square). Half of the valence offsets were within 0.38 eV, but 19 missed by over 1 eV, and the worst by 3.9 eV. Sorted afterwards, those with a face that is said to be made neutral by a partly filled plane, or with a warning of a field, did no better than predicting no change, and those with a gap of over 6 eV were about 1.2 eV off. The work and the dipole are unchecked. About a fifth of the library was added after this comparison: most of its magnets, ordered alloys and semimetals, every crystal of over 24 atoms, and those with Pr, Nd or a noble gas.", "properties": {"valence offset": {"bar": "missed, with a mean error in a change of 0.92 eV, against a bar of 0.35 and 1.76 for predicting no change", "least_change_taken_as_resolved": "0.95 eV"}, "conduction offset": {"bar": "missed, with a mean error in a change of 0.70 eV, against a bar of 0.35 and 1.42 for predicting no change", "least_change_taken_as_resolved": "0.95 eV"}}}, "known_limit": "Where our DFT code holds a lanthanide's 4f shell in the core, it uses pslibrary's PAW files with an added f projector. That projector was set by agreement with VASP, so a repeat in VASP isn't wholly independent.", "warnings": ["The 4f electrons of Gd are held in the core, as for a trivalent atom, by pslibrary's PAW files with an added f projector that was set by agreement with VASP.", "Only those faces of Gd₃Ga₅O₁₂ that have small cells were tried, so it may have one of lower energy.", "Nothing tests how far the two crystals would react in time, or whether this interface could be grown. Other faces, endings or oxygen contents can give very different values."], "caution": "Some of these results are doubtful; see the notes after them.", "substrate": {"formula": "BaZrO3", "space_group": "Pm-3m", "lattice_lengths_A": [4.195, 4.195, 4.195], "face": "(110)", "cells_in_the_ending": 1, "outer_planes_before_relaxing": "O, BaZrO at 1.5 Å, O₂ at 3.0 Å (the cut goes through a plane of O₂, and leaves it partly filled, with O)", "on_the_relaxed_bare_face": "each element's outermost atom lies at a depth of 0.0 Å for O, 1.0 Å for Ba and 1.1 Å for Zr", "hse06_gap_eV": 4.68, "r2scan_rvv10_gap_without_spin_orbit_coupling_eV": 3.74, "spin_orbit_coupling_included": true, "bare_ionisation_energy_eV": 7.0, "bare_electron_affinity_eV": 2.32}, "film": {"formula": "Gd3Ga5O12", "space_group": "Ia-3d", "lattice_lengths_A": [12.321, 12.321, 12.321], "face": "(110)", "cells_in_the_ending": 1, "outer_planes_before_relaxing": "O, GdGa at 0.4 Å, O₃ at 0.9 Å, Gd₂Ga₂O₄ at 1.6 Å (the cut goes through a plane of O₄, and leaves it partly filled, with O)", "on_the_relaxed_bare_face": "each element's outermost atom lies at a depth of 0.0 Å for O, 0.7 Å for Ga and 0.8 Å for Gd", "note": "The lattice lengths are the unstrained crystal's, and the bare levels the strained film's.", "hse06_gap_eV": 5.2, "r2scan_rvv10_gap_without_spin_orbit_coupling_eV": 4.09, "spin_orbit_coupling_included": true, "bare_ionisation_energy_eV": 6.67, "bare_electron_affinity_eV": 1.47}, "fit": "1 cell of Gd₃Ga₅O₁₂(110) on 4 of BaZrO₃(110), with [1-11] along [1-12], in 99.5 Å² and 340 atoms; the film is strained by −3.7% and −3.7% in the plane and +3.0% along its normal", "values": {"valence_offset_eV": -0.36, "conduction_offset_eV": 0.16, "work_of_separation_J_per_m2": 2.08, "shortest_distance_across_A": 1.83, "interface_dipole_eV": -0.69, "alignment": "straddling (type I), with the lower conduction edge in BaZrO₃ and the higher valence edge in BaZrO₃"}, "standard_errors": {}, "definitions": {"valence_offset_eV": "The film's valence edge less the substrate's.", "conduction_offset_eV": "The film's conduction edge less the substrate's.", "work_of_separation_J_per_m2": "The energy to part the interface into two relaxed slabs, with the film still strained.", "shortest_distance_across_A": "The shortest distance between an atom of the substrate and one of the film.", "interface_dipole_eV": "How far joining raises the film's levels against the substrate's, from where a common vacuum level puts them."}, "search": ["the learned potential PET-MAD, with D3's dispersion, relaxed 32 placings, and has a work of separation of 2.12 J/m² for this one", "BaZrO₃ ends, before relaxing and in one cell of its face, in O, BaZrO at 1.5 Å, O₂ at 3.0 Å (the cut goes through a plane of O₂, and leaves it partly filled, with O)", "Gd₃Ga₅O₁₂ ends, before relaxing and in one cell of its face, in O, GdGa at 0.4 Å, O₃ at 0.9 Å, Gd₂Ga₂O₄ at 1.6 Å (the cut goes through a plane of O₄, and leaves it partly filled, with O)", "the potential has no spin, and was given Y in place of Gd"], "other_endings": [], "bonding": "shortest distance across 1.83 Å (Ga–O, the film's atom first); contacts within 1.17 times their covalent radii and 0.7 Å of both atoms' shortest: Ga–O 3.0 per nm² at 1.83–1.87 Å, O–Zr 2.0 per nm² at 2.01–2.24 Å, Gd–O 2.0 per nm² at 2.19–2.22 Å, O–Ba 6.0 per nm² at 2.53–3.14 Å", "structure": {"cell_A": [[8.389, 5.932, 0.0], [-8.389, 5.932, 0.0], [0.0, 0.0, 57.6]], "symbols": "O Ba Zr O O O Ba Zr O O O Ba Zr O O O Ba Zr O O O Ba Zr O O O Ba Zr O O O Ba Zr O O O Ba Zr O O O Ba Zr O O O Ba Zr O O O Ba Zr O O O Ba Zr O O O Ba Zr O O O Ba Zr O O O Ba Zr O O O Ba Zr O O O Ba Zr O O O Ba Zr O O O Ba Zr O O O Ba Zr O O O Ba Zr O O O Ba Zr O O O Ba Zr O O O Ba Zr O O O Ba Zr O O O Ba Zr O O O Ba Zr O O O Ba Zr O O O Gd Ga O O O Gd Gd Ga Ga O O O O O O O O Ga Ga Ga Ga O O O O O O O O Gd Gd Ga Ga O O O O Gd Gd Ga Ga O O O O Gd Gd Ga Ga O O O O O O O O Ga Ga Ga Ga O O O O O O O O Gd Gd Ga Ga O O O O Gd Gd Ga Ga O O O O Gd Gd Ga Ga O O O O O O O O Ga Ga Ga Ga O O O O O O O O Gd Gd Ga Ga O O O O Gd Gd Ga Ga O O O O Gd Gd Ga Ga O O O O O O O O Ga Ga Ga Ga O O O O O O O O Gd Gd Ga Ga O O O O Gd Gd Ga Ga O O O O Gd Gd Ga Ga O O O O O O O O Ga Ga Ga Ga O O O O O O O O Gd Gd Ga Ga O O O Gd Ga O", "substrate_atoms": 140, "positions_from_the_learned_potential_A": [[6.29, 4.79, 6.96], [-4.19, 5.99, 7.95], [-2.1, 9.12, 8.02], [-4.19, 8.73, 7.9], [-2.1, 7.27, 9.34], [-2.1, 10.19, 9.67], [4.2, 2.97, 11.0], [-2.1, 5.97, 10.95], [-4.19, 5.91, 10.95], [-2.1, 10.38, 12.45], [-2.1, 7.42, 12.45], [-4.19, 5.93, 13.93], [-2.1, 8.9, 13.93], [-4.19, 8.9, 13.93], [-2.1, 7.42, 15.42], [-2.1, 10.38, 15.42], [-4.19, 8.9, 16.9], [-2.1, 5.93, 16.9], [-4.19, 5.93, 16.9], [6.29, 4.45, 18.38], [-2.1, 7.42, 18.38], [-4.19, 5.93, 19.87], [-2.1, 8.9, 19.87], [-4.19, 8.9, 19.87], [-2.1, 7.42, 21.35], [-2.1, 10.38, 21.35], [4.23, 3.04, 22.67], [-2.04, 5.93, 22.79], [-4.2, 6.0, 22.83], [-2.04, 10.2, 24.02], [-1.96, 7.18, 24.43], [-4.32, 5.87, 25.42], [-2.01, 8.91, 25.55], [-4.18, 8.57, 25.36], [5.73, 4.48, 26.75], [2.1, 4.79, 6.96], [0.0, 0.05, 7.95], [2.1, 3.19, 8.02], [0.0, 2.8, 7.9], [-6.29, 7.27, 9.34], [2.1, 4.26, 9.67], [0.0, 2.97, 11.0], [-6.29, 5.97, 10.95], [0.0, 11.85, 10.95], [2.1, 4.45, 12.45], [-6.29, 7.42, 12.45], [0.0, 0.0, 13.93], [2.1, 2.97, 13.93], [0.0, 2.97, 13.93], [2.1, 1.48, 15.42], [2.1, 4.45, 15.42], [-0.0, 2.97, 16.9], [-6.29, 5.93, 16.9], [0.0, 0.0, 16.9], [2.1, 4.45, 18.38], [2.1, 1.48, 18.38], [0.0, 0.0, 19.87], [2.1, 2.97, 19.87], [-0.0, 2.97, 19.87], [2.1, 1.48, 21.35], [2.1, 4.45, 21.35], [-0.0, 2.94, 22.76], [-6.37, 5.9, 22.83], [-0.01, 11.84, 22.75], [1.9, 4.29, 24.32], [1.78, 1.39, 24.62], [-0.13, 11.77, 25.95], [2.37, 3.03, 25.75], [-0.6, 2.44, 26.95], [2.1, 4.4, 27.2], [-6.29, 4.79, 6.96], [0.0, 5.99, 7.95], [2.1, 9.12, 8.02], [0.0, 8.73, 7.9], [2.1, 7.27, 9.34], [2.1, 10.19, 9.67], [0.0, 8.91, 11.0], [2.1, 5.97, 10.95], [0.0, 5.91, 10.95], [2.1, 10.38, 12.45], [2.1, 7.42, 12.45], [0.0, 5.93, 13.93], [2.1, 8.9, 13.93], [0.0, 8.9, 13.93], [2.1, 7.42, 15.42], [2.1, 10.38, 15.42], [-0.0, 8.9, 16.9], [2.1, 5.93, 16.9], [0.0, 5.93, 16.9], [-6.29, 4.45, 18.38], [2.1, 7.42, 18.38], [0.0, 5.93, 19.87], [2.1, 8.9, 19.87], [-0.0, 8.9, 19.87], [2.1, 7.42, 21.35], [2.1, 10.38, 21.35], [0.07, 8.91, 22.78], [2.11, 5.96, 22.9], [0.02, 5.89, 22.73], [2.2, 10.3, 24.19], [1.98, 7.37, 24.38], [0.09, 5.95, 25.96], [2.06, 8.91, 25.94], [0.0, 9.07, 25.55], [-6.1, 4.73, 26.99], [-2.09, 4.79, 6.96], [4.2, 5.99, 7.95], [-2.1, 3.19, 8.02], [4.2, 8.73, 7.9], [6.29, 7.27, 9.34], [-2.1, 4.26, 9.67], [-4.19, 2.97, 11.0], [6.29, 5.97, 10.95], [4.2, 5.91, 10.95], [-2.1, 4.45, 12.45], [6.29, 7.42, 12.45], [4.19, 5.93, 13.93], [-2.1, 2.97, 13.93], [4.19, 8.9, 13.93], [6.29, 7.42, 15.42], [-2.1, 4.45, 15.42], [4.19, 8.9, 16.9], [6.29, 5.93, 16.9], [4.19, 5.93, 16.9], [-2.1, 4.45, 18.38], [6.29, 7.42, 18.38], [4.19, 5.93, 19.87], [-2.1, 2.97, 19.87], [4.19, 8.9, 19.87], [6.29, 7.42, 21.35], [-2.1, 4.45, 21.35], [4.14, 8.85, 22.84], [6.26, 5.97, 22.89], [4.18, 5.95, 22.76], [-1.98, 4.29, 24.23], [-1.9, 1.45, 24.44], [4.46, 6.57, 27.63], [-2.22, 3.12, 25.81], [4.2, 8.71, 25.79], [-2.42, 4.81, 26.96], [1.9, 5.28, 50.53], [0.54, 9.45, 49.89], [0.63, 6.37, 50.15], [-0.87, 7.29, 50.64], [3.9, 7.28, 49.57], [6.02, 5.61, 49.6], [3.84, 5.03, 49.35], [-2.46, 1.83, 49.08], [-4.24, 4.74, 48.94], [-2.25, 7.7, 49.36], [-3.97, 8.28, 49.39], [-2.62, 4.28, 49.38], [0.39, 11.16, 48.76], [1.09, 7.61, 48.82], [2.63, 9.72, 48.96], [-1.19, 9.07, 48.66], [-0.65, 3.11, 48.3], [2.42, 3.65, 48.22], [-5.23, 7.92, 47.96], [6.98, 4.97, 48.07], [2.89, 7.85, 48.09], [-1.33, 4.78, 47.9], [-1.95, 6.58, 47.89], [-4.72, 6.04, 47.79], [3.15, 6.11, 47.3], [6.8, 6.73, 47.21], [5.3, 4.56, 47.18], [4.62, 8.35, 47.24], [1.49, 1.31, 46.95], [0.23, 5.5, 46.96], [-6.62, 4.96, 46.96], [-0.28, 7.86, 46.88], [1.93, 4.8, 46.92], [-0.21, 1.98, 46.94], [1.9, 8.55, 46.48], [-0.34, 10.16, 46.41], [-2.07, 4.58, 46.15], [-4.64, 8.14, 46.15], [4.98, 6.37, 45.81], [-3.38, 6.36, 45.71], [-3.42, 3.41, 45.76], [-3.33, 9.36, 45.79], [-4.74, 4.59, 45.37], [-2.04, 8.15, 45.37], [-0.26, 2.58, 45.17], [1.92, 4.24, 45.15], [-0.21, 4.88, 44.68], [1.86, 1.93, 44.69], [-0.26, 10.81, 44.71], [1.9, 7.9, 44.75], [0.22, 7.18, 44.69], [-6.97, 5.58, 44.7], [4.65, 4.52, 44.4], [-3.03, 2.3, 44.4], [6.83, 6.09, 44.33], [3.18, 6.66, 44.33], [-4.77, 6.68, 43.8], [-2.0, 6.07, 43.8], [-1.29, 7.86, 43.57], [2.91, 4.89, 43.57], [-5.48, 4.89, 43.57], [-1.29, 1.93, 43.57], [2.2, 9.04, 43.34], [-0.57, 9.65, 43.34], [-1.02, 3.69, 42.8], [2.64, 3.13, 42.81], [1.16, 5.27, 42.74], [0.46, 1.55, 42.74], [-2.77, 8.53, 42.46], [-4.0, 4.22, 42.46], [6.07, 4.89, 42.44], [3.94, 7.86, 42.44], [-2.32, 4.92, 42.41], [-4.45, 7.84, 42.41], [6.09, 7.22, 41.98], [3.93, 5.53, 41.98], [-6.24, 5.22, 41.75], [-0.52, 7.53, 41.75], [0.81, 3.41, 41.33], [0.81, 9.34, 41.33], [-7.58, 6.39, 41.32], [0.81, 6.36, 41.32], [-0.51, 11.14, 40.9], [2.13, 7.54, 40.9], [-4.46, 7.2, 40.67], [-2.3, 5.55, 40.67], [-4.44, 4.89, 40.21], [-2.32, 7.86, 40.21], [3.94, 4.91, 40.23], [-2.32, 1.9, 40.23], [4.39, 8.53, 40.19], [5.62, 4.22, 40.19], [0.47, 5.26, 39.91], [1.15, 1.56, 39.91], [2.63, 3.69, 39.84], [-1.01, 3.12, 39.84], [-0.56, 9.04, 39.31], [2.18, 9.64, 39.31], [2.91, 7.86, 39.08], [-1.29, 4.89, 39.08], [-5.48, 7.86, 39.08], [-1.29, 10.82, 39.08], [6.37, 6.67, 38.85], [3.64, 6.08, 38.85], [-5.2, 6.09, 38.32], [-1.56, 6.66, 38.32], [-3.04, 4.53, 38.25], [-3.73, 8.22, 38.25], [1.43, 7.19, 37.97], [0.2, 11.49, 37.97], [1.87, 4.89, 37.96], [-0.25, 1.92, 37.96], [-6.51, 4.87, 37.93], [-0.25, 7.88, 37.93], [1.89, 2.58, 37.49], [-0.27, 4.24, 37.49], [6.32, 4.57, 37.27], [3.69, 8.18, 37.27], [-3.38, 6.37, 36.83], [5.01, 6.38, 36.83], [-3.39, 9.33, 36.84], [-3.38, 3.42, 36.84], [3.67, 4.56, 36.41], [-2.05, 2.25, 36.41], [-0.27, 8.5, 36.19], [1.89, 10.19, 36.19], [-0.25, 10.82, 35.72], [1.87, 7.86, 35.72], [-0.26, 4.87, 35.75], [1.88, 1.95, 35.75], [0.2, 1.26, 35.7], [1.42, 5.56, 35.7], [-3.74, 4.52, 35.42], [-3.03, 8.23, 35.42], [-1.56, 6.09, 35.35], [-5.21, 6.66, 35.35], [3.62, 6.68, 34.82], [6.39, 6.07, 34.82], [-1.29, 1.93, 34.59], [-5.48, 4.89, 34.59], [2.91, 4.89, 34.59], [-1.29, 7.86, 34.59], [2.2, 3.1, 34.36], [-0.57, 3.71, 34.36], [-1.02, 9.62, 33.83], [2.64, 9.06, 33.83], [-7.22, 5.27, 33.76], [0.46, 7.48, 33.76], [-2.75, 2.63, 33.46], [4.41, 4.2, 33.47], [-2.33, 4.88, 33.5], [-4.45, 7.84, 33.46], [6.08, 4.93, 33.42], [3.98, 7.87, 33.5], [-2.3, 7.19, 33.04], [-4.49, 5.51, 32.99], [2.15, 5.18, 32.79], [-0.52, 1.64, 32.78], [0.77, 9.37, 32.38], [0.85, 3.37, 32.4], [0.89, 6.4, 32.38], [-7.6, 6.39, 32.38], [-0.45, 5.2, 32.03], [2.14, 1.59, 31.9], [3.91, 7.15, 31.83], [6.1, 5.58, 31.71], [3.94, 4.85, 31.24], [-2.36, 1.92, 31.08], [-4.47, 4.83, 31.28], [-2.31, 7.9, 31.35], [-4.03, 8.45, 31.23], [-2.73, 4.29, 31.22], [0.4, 11.22, 31.01], [1.17, 7.52, 30.95], [2.53, 9.64, 30.83], [-1.0, 9.05, 30.92], [-0.57, 3.11, 30.22], [2.13, 3.68, 30.3], [-5.52, 7.88, 30.0], [-1.29, 10.86, 30.07], [3.0, 7.82, 30.32], [-1.11, 4.91, 30.31], [-1.9, 6.64, 30.05], [-4.79, 6.02, 29.9], [2.93, 6.07, 29.57], [6.88, 6.68, 29.26], [5.32, 4.46, 29.5], [4.54, 8.33, 29.44], [1.4, 1.3, 28.84], [-0.0, 5.51, 28.87], [-6.7, 5.05, 29.08], [-0.11, 7.91, 29.02], [1.71, 4.85, 28.94], [-0.28, 2.01, 28.75], [1.58, 7.74, 27.5], [-0.21, 10.08, 28.63], [-4.51, 8.06, 28.26], [-3.19, 6.21, 28.4], [-3.15, 9.28, 28.12], [-1.91, 7.85, 27.51]], "relaxed_positions_A": [[6.29, 4.79, 6.96], [-4.19, 5.99, 7.95], [-2.1, 9.12, 8.02], [-4.19, 8.73, 7.9], [-2.1, 7.27, 9.34], [-2.1, 10.19, 9.67], [4.2, 2.97, 11.0], [-2.1, 5.97, 10.95], [-4.19, 5.91, 10.95], [-2.1, 10.38, 12.45], [-2.1, 7.42, 12.45], [-4.19, 5.93, 13.93], [-2.1, 8.9, 13.93], [-4.19, 8.9, 13.93], [-2.1, 7.42, 15.42], [-2.1, 10.38, 15.42], [-4.19, 8.9, 16.9], [-2.1, 5.93, 16.9], [-4.19, 5.93, 16.9], [6.29, 4.45, 18.38], [-2.1, 7.42, 18.38], [-4.19, 5.93, 19.87], [-2.1, 8.9, 19.87], [-4.19, 8.9, 19.87], [-2.1, 7.42, 21.35], [-2.1, 10.38, 21.35], [4.23, 3.03, 22.67], [-2.04, 5.92, 22.79], [-4.2, 6.0, 22.83], [-2.02, 10.2, 24.03], [-1.97, 7.17, 24.43], [-4.31, 5.87, 25.42], [-2.02, 8.91, 25.54], [-4.18, 8.56, 25.37], [5.71, 4.48, 26.75], [2.1, 4.79, 6.96], [0.0, 0.05, 7.95], [2.1, 3.19, 8.02], [0.0, 2.8, 7.9], [-6.29, 7.27, 9.34], [2.1, 4.26, 9.67], [0.0, 2.97, 11.0], [-6.29, 5.97, 10.95], [0.0, 11.85, 10.95], [2.1, 4.45, 12.45], [-6.29, 7.42, 12.45], [0.0, 0.0, 13.93], [2.1, 2.97, 13.93], [0.0, 2.97, 13.93], [2.1, 1.48, 15.42], [2.1, 4.45, 15.42], [0.0, 2.97, 16.9], [-6.29, 5.93, 16.9], [0.0, 0.0, 16.9], [2.1, 4.45, 18.38], [2.1, 1.48, 18.38], [0.0, 0.0, 19.87], [2.1, 2.97, 19.87], [0.0, 2.97, 19.87], [2.1, 1.48, 21.35], [2.1, 4.45, 21.35], [-0.0, 2.93, 22.76], [-6.37, 5.9, 22.83], [-0.0, 11.85, 22.74], [1.89, 4.29, 24.32], [1.77, 1.38, 24.63], [-0.14, 11.76, 25.97], [2.36, 3.03, 25.75], [-0.64, 2.4, 26.97], [2.09, 4.39, 27.21], [-6.29, 4.79, 6.96], [0.0, 5.99, 7.95], [2.1, 9.12, 8.02], [0.0, 8.73, 7.9], [2.1, 7.27, 9.34], [2.1, 10.19, 9.67], [0.0, 8.91, 11.0], [2.1, 5.97, 10.95], [0.0, 5.91, 10.95], [2.1, 10.38, 12.45], [2.1, 7.42, 12.45], [0.0, 5.93, 13.93], [2.1, 8.9, 13.93], [0.0, 8.9, 13.93], [2.1, 7.42, 15.42], [2.1, 10.38, 15.42], [0.0, 8.9, 16.9], [2.1, 5.93, 16.9], [0.0, 5.93, 16.9], [-6.29, 4.45, 18.38], [2.1, 7.42, 18.38], [0.0, 5.93, 19.87], [2.1, 8.9, 19.87], [0.0, 8.9, 19.87], [2.1, 7.42, 21.35], [2.1, 10.38, 21.35], [0.07, 8.9, 22.79], [2.11, 5.96, 22.9], [0.02, 5.91, 22.72], [2.19, 10.3, 24.18], [1.99, 7.38, 24.36], [0.07, 5.95, 25.96], [2.07, 8.91, 25.92], [0.0, 9.05, 25.57], [-6.09, 4.74, 26.96], [-2.09, 4.79, 6.96], [4.2, 5.99, 7.95], [-2.1, 3.19, 8.02], [4.2, 8.73, 7.9], [6.29, 7.27, 9.34], [-2.1, 4.26, 9.67], [-4.19, 2.97, 11.0], [6.29, 5.97, 10.95], [4.2, 5.91, 10.95], [-2.1, 4.45, 12.45], [6.29, 7.42, 12.45], [4.19, 5.93, 13.93], [-2.1, 2.97, 13.93], [4.19, 8.9, 13.93], [6.29, 7.42, 15.42], [-2.1, 4.45, 15.42], [4.19, 8.9, 16.9], [6.29, 5.93, 16.9], [4.19, 5.93, 16.9], [-2.1, 4.45, 18.38], [6.29, 7.42, 18.38], [4.19, 5.93, 19.87], [-2.1, 2.97, 19.87], [4.19, 8.9, 19.87], [6.29, 7.42, 21.35], [-2.1, 4.45, 21.35], [4.14, 8.84, 22.84], [6.26, 5.97, 22.89], [4.18, 5.95, 22.76], [-1.95, 4.29, 24.21], [-1.89, 1.45, 24.43], [4.44, 6.58, 27.62], [-2.22, 3.1, 25.8], [4.2, 8.72, 25.78], [-2.39, 4.81, 26.91], [1.89, 5.28, 50.6], [0.53, 9.45, 49.96], [0.62, 6.37, 50.21], [-0.88, 7.29, 50.71], [3.89, 7.28, 49.63], [6.01, 5.61, 49.66], [3.83, 5.03, 49.41], [-2.47, 1.83, 49.15], [-4.26, 4.74, 49.01], [-2.26, 7.7, 49.42], [-3.98, 8.28, 49.46], [-2.63, 4.27, 49.45], [0.38, 11.16, 48.83], [1.08, 7.61, 48.88], [2.62, 9.71, 49.02], [-1.2, 9.07, 48.73], [-0.66, 3.11, 48.36], [2.41, 3.64, 48.28], [-5.25, 7.92, 48.03], [6.97, 4.97, 48.13], [2.88, 7.84, 48.16], [-1.34, 4.77, 47.97], [-1.96, 6.58, 47.95], [-4.73, 6.04, 47.86], [3.14, 6.11, 47.36], [6.79, 6.73, 47.28], [5.29, 4.55, 47.24], [4.61, 8.35, 47.31], [1.48, 1.31, 47.02], [0.22, 5.5, 47.03], [-6.63, 4.96, 47.03], [-0.29, 7.86, 46.95], [1.92, 4.8, 46.99], [-0.22, 1.98, 47.01], [1.89, 8.55, 46.55], [-0.35, 10.16, 46.47], [-2.08, 4.57, 46.22], [-4.65, 8.14, 46.22], [4.97, 6.37, 45.88], [-3.39, 6.36, 45.77], [-3.43, 3.41, 45.82], [-3.35, 9.36, 45.86], [-4.75, 4.59, 45.43], [-2.05, 8.15, 45.44], [-0.28, 2.58, 45.24], [1.91, 4.24, 45.22], [-0.22, 4.88, 44.74], [1.85, 1.93, 44.76], [-0.27, 10.81, 44.78], [1.88, 7.9, 44.82], [0.21, 7.18, 44.76], [-6.98, 5.58, 44.76], [4.64, 4.52, 44.47], [-3.04, 2.3, 44.47], [6.82, 6.09, 44.4], [3.17, 6.66, 44.4], [-4.78, 6.68, 43.86], [-2.01, 6.07, 43.87], [-1.3, 7.86, 43.64], [2.9, 4.89, 43.64], [-5.49, 4.89, 43.63], [-1.3, 1.93, 43.63], [2.18, 9.04, 43.4], [-0.58, 9.65, 43.41], [-1.03, 3.69, 42.87], [2.63, 3.13, 42.87], [1.15, 5.27, 42.81], [0.45, 1.55, 42.81], [-2.78, 8.53, 42.53], [-4.01, 4.22, 42.53], [6.06, 4.89, 42.51], [3.93, 7.86, 42.51], [-2.33, 4.92, 42.48], [-4.46, 7.84, 42.48], [6.08, 7.22, 42.04], [3.92, 5.53, 42.04], [-6.25, 5.22, 41.82], [-0.53, 7.53, 41.82], [0.8, 3.41, 41.39], [0.8, 9.34, 41.39], [-7.59, 6.39, 41.39], [0.8, 6.36, 41.39], [-0.52, 11.14, 40.96], [2.12, 7.54, 40.96], [-4.48, 7.2, 40.74], [-2.31, 5.55, 40.74], [-4.46, 4.89, 40.27], [-2.33, 7.86, 40.27], [3.93, 4.91, 40.3], [-2.33, 1.9, 40.3], [4.38, 8.53, 40.26], [5.61, 4.22, 40.26], [0.46, 5.26, 39.98], [1.14, 1.56, 39.97], [2.62, 3.69, 39.91], [-1.02, 3.12, 39.91], [-0.57, 9.04, 39.37], [2.17, 9.64, 39.38], [2.9, 7.86, 39.15], [-1.3, 4.89, 39.15], [-5.49, 7.86, 39.15], [-1.3, 10.82, 39.15], [6.36, 6.67, 38.92], [3.63, 6.07, 38.92], [-5.22, 6.09, 38.39], [-1.57, 6.66, 38.39], [-3.05, 4.53, 38.32], [-3.74, 8.22, 38.32], [1.42, 7.19, 38.04], [0.19, 11.49, 38.04], [1.86, 4.89, 38.02], [-0.26, 1.92, 38.02], [-6.52, 4.87, 37.99], [-0.26, 7.88, 37.99], [1.88, 2.58, 37.55], [-0.28, 4.24, 37.55], [6.31, 4.57, 37.33], [3.68, 8.17, 37.33], [-3.39, 6.37, 36.9], [5.0, 6.37, 36.9], [-3.4, 9.33, 36.9], [-3.39, 3.42, 36.9], [3.66, 4.56, 36.47], [-2.06, 2.25, 36.48], [-0.28, 8.49, 36.25], [1.88, 10.19, 36.25], [-0.26, 10.82, 35.79], [1.86, 7.86, 35.78], [-0.27, 4.87, 35.82], [1.87, 1.95, 35.81], [0.19, 1.26, 35.77], [1.41, 5.56, 35.77], [-3.75, 4.52, 35.49], [-3.04, 8.23, 35.49], [-1.57, 6.09, 35.42], [-5.22, 6.66, 35.42], [3.61, 6.68, 34.89], [6.38, 6.07, 34.89], [-1.3, 1.93, 34.66], [-5.49, 4.89, 34.66], [2.9, 4.89, 34.66], [-1.3, 7.86, 34.66], [2.18, 3.1, 34.43], [-0.58, 3.71, 34.43], [-1.03, 9.62, 33.89], [2.63, 9.06, 33.9], [-7.24, 5.27, 33.83], [0.45, 7.48, 33.83], [-2.76, 2.61, 33.51], [4.4, 4.21, 33.54], [-2.34, 4.89, 33.54], [-4.46, 7.84, 33.51], [6.07, 4.94, 33.47], [3.97, 7.86, 33.55], [-2.28, 7.21, 33.08], [-4.52, 5.49, 33.04], [2.15, 5.19, 32.86], [-0.53, 1.62, 32.85], [0.76, 9.37, 32.42], [0.83, 3.37, 32.44], [0.88, 6.4, 32.44], [-7.6, 6.39, 32.43], [-0.46, 5.22, 32.06], [2.14, 1.58, 31.93], [3.88, 7.16, 31.88], [6.11, 5.57, 31.75], [3.93, 4.85, 31.27], [-2.37, 1.92, 31.11], [-4.5, 4.84, 31.31], [-2.31, 7.9, 31.38], [-4.03, 8.46, 31.25], [-2.75, 4.3, 31.23], [0.4, 11.24, 31.04], [1.15, 7.5, 30.99], [2.53, 9.63, 30.85], [-1.02, 9.06, 30.93], [-0.57, 3.12, 30.25], [2.12, 3.67, 30.32], [-5.52, 7.88, 30.02], [-1.3, 10.86, 30.09], [2.99, 7.81, 30.35], [-1.11, 4.91, 30.34], [-1.9, 6.65, 30.07], [-4.8, 6.04, 29.96], [2.9, 6.07, 29.57], [6.88, 6.68, 29.29], [5.31, 4.48, 29.5], [4.51, 8.32, 29.46], [1.4, 1.31, 28.85], [-0.03, 5.48, 28.87], [-6.7, 5.04, 29.07], [-0.11, 7.9, 29.03], [1.69, 4.84, 28.94], [-0.28, 2.01, 28.77], [1.61, 7.74, 27.5], [-0.25, 10.1, 28.63], [-4.5, 8.06, 28.29], [-3.18, 6.18, 28.41], [-3.14, 9.29, 28.13], [-1.92, 7.84, 27.52]], "largest_force_eV_per_A": 0.037}, "notes_on_the_results": {"warnings": ["BaZrO₃'s bare levels, and so the dipole, are those of its partly filled plane, and may be far from a real surface's. So may the line-up, where the crystals hardly bond.", "In the slab of Gd₃Ga₅O₁₂, the elements' potentials have shifted from the bulk's by amounts that differ by 0.35 eV, and their mean places its edges.", "Gd₃Ga₅O₁₂'s bare levels, and so the dipole, are those of its partly filled plane, and may be far from a real surface's. So may the line-up, where the crystals hardly bond.", "The joined cell has rearranged, moving an atom of Ba in BaZrO₃ by 2.0 Å and an atom of O in Gd₃Ga₅O₁₂ by 1.4 Å, and another search could end elsewhere.", "The crystals have begun to react or mix, and the values include that. These atoms have lost at least half of their shortest bonds to their own crystal, and are bonded to the other: 1 O of BaZrO₃ (from Zr to Ga), 1 Ba of BaZrO₃ (from O to O) and 1 O of Gd₃Ga₅O₁₂ (from Ga to Zr)."]}, "run_times": ["structure search with the learned potential PET-MAD and D3 (340 atoms): 1,228 s on 16 vCPUs (AMD EPYC).", "r²SCAN+rVV10 potentials and edges of a bulk crystal in our DFT code (5 atoms): 5 s on 16 vCPUs (AMD EPYC).", "HSE06 band edges of a bulk crystal in our DFT code (5 atoms): 5 s on 16 vCPUs (AMD EPYC).", "r²SCAN+rVV10 potentials and edges of a bulk crystal in our DFT code (80 atoms): 51 s on 16 vCPUs (Intel Xeon).", "HSE06 band edges of a bulk crystal in our DFT code (80 atoms): 494 s on 60 vCPUs (AMD EPYC).", "r²SCAN+rVV10 relaxation of a slab in our DFT code (340 atoms): 1,673 s on 60 vCPUs (AMD EPYC).", "r²SCAN+rVV10 single point of a slab in our DFT code (340 atoms): 945 s on 60 vCPUs (AMD EPYC).", "r²SCAN+rVV10 relaxation of a slab in our DFT code (140 atoms): 174 s on 16 vCPUs (Intel Xeon).", "r²SCAN+rVV10 single point of a slab in our DFT code (140 atoms): 49 s on 16 vCPUs (AMD EPYC).", "r²SCAN+rVV10 relaxation of a slab in our DFT code (200 atoms): 1,505 s on 16 vCPUs (AMD EPYC).", "r²SCAN+rVV10 single point of a slab in our DFT code (200 atoms): 548 s on 16 vCPUs (AMD EPYC)."]}